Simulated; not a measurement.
{"subject": "Diffusion of Ge along the Σ5 (310)[001] symmetric tilt boundary of Mo (bcc)", "series": ["Solutes and the host's own atoms diffusing along the Σ5 (310)[001] symmetric tilt boundary of Mo (bcc), in which the moving element changes", "Diffusion of Ge along grain boundaries of Mo (bcc), in which the boundary changes", "Diffusion of Ge along the Σ5 (310)[001] symmetric tilt boundary of metals, in which the host changes"], "method": "Plane-wave PAW r²SCAN, at a cutoff of 450 eV, with no spin–orbit coupling, zero-point energy, tunnelling or entropy. The periodic cell has 130 sites and one defect, 9.3 Å from its images. Its size is fixed, as are the atoms at its second boundary, 13.2 Å away. The perfect crystal's cell has 128 sites, and meshes that are about as dense. A learned potential proposed the defect's forms and the hops between them, some of several atoms at once, within about 4.5 Å of the boundary. An optimiser of ours then relaxed on r²SCAN's forces the forms that might be lowest, and the forms and saddles of the lowest routes, aiming at 0.03 eV/Å, on 5 k-points and with a Gaussian smearing of 0.25 eV. Those runs had no spin. Hops in which atoms pass from site to site in a ring round the cell were left out. Each relaxed hop was traced from end to end, in steps that move no atom by more than about 1 Å, so a short one may have no points but its ends and its top. No frequencies were calculated. Each energy is a single point on 26 k-points, with a search for lower electronic states, extrapolated from a smearing of 0.15 eV. There the program solves a few k-points and interpolates to the rest, and the search's trials take a coarser mesh. The other methods are such single points on r²SCAN's deciding structures, on 26 k-points, scaled to their own volume of Mo: PBEsol (300 eV, lengths × 0.9932) and RPBE (300 eV, lengths × 1.008). Lengths, charges and moments are r²SCAN's. A route is a chain of hops that carries Ge on without end, at least partly along the named direction, and its migration barrier is its highest point over that defect's lowest form. A guest and its vacancy or extra atom travel together, within about half the cell's width, so routes on which they part are left out. Each activation energy counts from the lowest state in its own cell, so where the boundary binds the mover it can have a higher one than the crystal and still carry more. An activation energy adds the cost of forming that defect from the lowest state of Ge in the same cell, with the host's atoms taken from or given to the perfect crystal.", "known_errors": "In random cases without a gap, a second search, twice as hard and on another potential, changed the easiest direction's value by 0.03 eV on average (2% of the mean value), and by over 0.1 eV in 4 of 32, and the other direction's by 0.02 eV on average (1% of the mean value), and by over 0.1 eV in 3 of 32. In tests, mostly of metals' grain boundaries, a new search in a cell of about twice the area changed the easiest direction's value by 0.15 eV on average (8% of the mean value), and by over 0.1 eV in 7 of 12, and the other direction's by 0.13 eV on average (6% of the mean value), and by over 0.1 eV in 3 of 11. One ordered boundary or interface at 0 K isn't a real one, which is more disordered and has many routes.", "lab_check": "This sort missed its lab check, of activation energies in metals. Differences between guests in one metal were off by 0.41 eV, or 148% of their measured size. Differences between metals' self-diffusion were off by 0.50 eV, or 54% of their measured size. Most guests' measurements are of the triple product, which includes segregation, and were compared with the route's top over the guest in the perfect crystal. The median of three of our higher-energy boundaries stood for a polycrystal. Each was taken in its easiest direction, though a real polycrystal needs the harder ones too.", "clean_boundary": {"method": "r²SCAN", "crystal": "bcc", "sigma": 5, "disorientation_deg": 36.87, "energy_J_m2": 1.835, "excess_volume_A": 0.24, "work_of_separation_J_m2": 4.91, "roomiest_hole_radius_A": 2.19, "roomiest_hole_radius_in_the_bulk_A": 1.76, "repeat_in_coincidence_cells": 1, "found_by": "A search of 1,734 trials on interatomic potentials, ranked by the learned PET-MAD, varied the grains' slide, the boundary's number of atoms and its repeat, at the crystal's composition. r²SCAN relaxed the lowest candidates, and this is the lowest of those that ended soundly, or the simplest that ties with it."}, "in_the_perfect_crystal": [{"defect": "Ge on a site", "searched": {"PET-MAD": {"starts": 5, "forms": 1}, "r²SCAN": {"forms": 1}}, "forms": [{"form": "A", "Ge": {"neighbours_A": {"Mo": [2.75, 2.75, 2.75, 2.76, 2.76, 2.76, 2.76, 2.76, 3.12, 3.12, 3.12, 3.12, 3.12, 3.12]}, "next_atom_beyond_those_A": 4.46, "Voronoi_volume_A3": 15.9, "from_the_nearest_Mo_site_A": 0.0, "Bader_charge_e": -0.57}, "over_the_lowest_form_eV": {"r²SCAN": 0.0}}], "lowest_form_over_the_lowest_state_of_Ge_here_eV": {"r²SCAN": 0.0, "PBEsol": 0.0, "RPBE": 0.0}}, {"defect": "Ge in place of Mo, with one Mo vacancy", "searched": {"PET-MAD": {"starts": 25, "forms": 7, "paths": 15}, "r²SCAN": {"forms": 2, "paths": 2}}, "forms": [{"form": "A", "Ge": {"neighbours_A": {"Mo": [2.7, 2.7, 2.7, 2.81, 2.81, 2.81, 2.93, 2.99, 2.99, 2.99, 3.24, 3.25, 3.25]}, "next_atom_beyond_those_A": 4.28, "Voronoi_volume_A3": 17.7, "from_the_nearest_Mo_site_A": 0.2, "Bader_charge_e": -0.55}, "emptiest_Mo_site_before_it_was_emptied": {"neighbours_A": {"Mo": [2.73, 2.73, 2.73, 2.73, 2.73, 2.73, 2.73, 2.73, 3.15, 3.15, 3.15, 3.15, 3.15, 3.15]}, "next_atom_beyond_those_A": 4.46, "Voronoi_volume_A3": 15.6}, "nearest_atom_to_that_site_now_A": 2.52, "Ge_to_that_A": 2.52, "over_the_lowest_form_eV": {"r²SCAN": 0.0}}, {"form": "B", "Ge": {"neighbours_A": {"Mo": [2.73, 2.73, 2.73, 2.73, 2.77, 2.77, 2.77, 2.77, 3.11, 3.11, 3.11, 3.11, 3.16]}, "next_atom_beyond_those_A": 4.41, "Voronoi_volume_A3": 16.2, "from_the_nearest_Mo_site_A": 0.04, "Bader_charge_e": -0.63}, "emptiest_Mo_site_before_it_was_emptied": {"neighbours_A": {"Mo": [2.73, 2.73, 2.73, 2.73, 2.73, 2.73, 2.73, 2.73, 3.15, 3.15, 3.15, 3.15, 3.15, 3.15]}, "next_atom_beyond_those_A": 4.46, "Voronoi_volume_A3": 15.6}, "nearest_atom_to_that_site_now_A": 2.71, "Ge_to_that_A": 3.11, "over_the_lowest_form_eV": {"r²SCAN": 0.33}}], "lowest_form_over_the_lowest_state_of_Ge_here_eV": {"r²SCAN": 2.68, "PBEsol": 2.64, "RPBE": 2.41}, "main_hops": [{"hop": 1, "between_forms": ["A", "A"], "atoms_that_move_A": [["Ge", 2.32]], "Ge_at_the_top": {"neighbours_A": {"Mo": [2.63, 2.63, 2.63, 2.63, 2.64, 2.64]}, "next_atom_beyond_those_A": 3.41, "Voronoi_volume_A3": 19.2, "Bader_charge_e": -0.4}, "top_over_its_two_ends_eV": {"r²SCAN": [0.41, 0.41]}, "top_over_the_lowest_form_eV": {"r²SCAN": 0.41}}, {"hop": 2, "between_forms": ["A", "B"], "atoms_that_move_A": [["Mo", 2.69]], "Mo_at_the_top": {"neighbours_A": {"Mo": [2.65, 2.65, 2.66, 2.69, 2.69], "Ge": [2.67]}, "next_atom_beyond_those_A": 3.28, "Voronoi_volume_A3": 19.2, "Bader_charge_e": 0.17}, "top_over_its_two_ends_eV": {"r²SCAN": [1.52, 1.19]}, "top_over_the_lowest_form_eV": {"r²SCAN": 1.52}}], "lowest_route_in_any_direction": {"hops_in_a_repeat": 5, "repeat_A": 2.74, "highest_hop": 2, "migration_barrier_eV": {"r²SCAN": 1.52, "PBEsol": 1.4, "RPBE": 1.35}}}, {"defect": "Ge as an interstitial, or on a site beside an interstitial Mo atom", "not_calculated": "The learned potential put this defect's forms, and any routes that it found, over 1 eV above another's."}], "at_the_boundary": [{"defect": "Ge on a site", "searched": {"PET-MAD": {"starts": 21, "forms": 5}, "r²SCAN": {"forms": 2}}, "forms": [{"form": "A", "Ge": {"height_A": 1.28, "neighbours_A": {"Mo": [2.54, 2.63, 2.65, 2.66, 2.71, 2.72, 2.98, 3.01, 3.01, 3.03]}, "next_atom_beyond_those_A": 3.29, "Voronoi_volume_A3": 16.3, "from_the_nearest_Mo_site_A": 0.18, "Bader_charge_e": -0.61}, "over_the_lowest_form_eV": {"r²SCAN": 0.0}}], "lowest_form_over_the_lowest_state_of_Ge_here_eV": {"r²SCAN": 0.0, "PBEsol": 0.0, "RPBE": 0.0}}, {"defect": "Ge in place of Mo, with one Mo vacancy", "not_calculated": "The learned potential put this defect's forms, and any routes that it found, over 1 eV above another's."}, {"defect": "Ge as an interstitial, or on a site beside an interstitial Mo atom", "searched": {"PET-MAD": {"starts": 155, "forms": 37, "paths": 207}, "r²SCAN": {"forms": 3, "paths": 3, "further_tops_looked_at": 1}}, "forms": [{"form": "A", "Ge": {"height_A": 0.0, "neighbours_A": {"Mo": [2.41, 2.41, 2.48, 2.48, 2.52, 2.52, 2.57, 2.57]}, "next_atom_beyond_those_A": 3.11, "Voronoi_volume_A3": 12.9, "from_the_nearest_Mo_site_A": 2.02, "Bader_charge_e": -0.84}, "over_the_lowest_form_eV": {"r²SCAN": 0.0}}, {"form": "B", "Ge": {"height_A": 1.21, "neighbours_A": {"Mo": [2.41, 2.42, 2.57, 2.57, 2.59, 2.64, 2.67, 2.86, 2.95]}, "next_atom_beyond_those_A": 3.47, "Voronoi_volume_A3": 14.3, "from_the_nearest_Mo_site_A": 1.04, "Bader_charge_e": -0.74}, "Mo_atom_farthest_off_a_site": {"height_A": 0.44, "neighbours_A": {"Mo": [2.39, 2.56, 2.57, 2.62, 2.66, 2.8, 2.89, 2.99], "Ge": [2.41]}, "next_atom_beyond_those_A": 3.2, "Voronoi_volume_A3": 14.4, "from_the_nearest_Mo_site_A": 1.45}, "Ge_to_that_A": 2.41, "host_atoms_well_off_their_sites": 1, "over_the_lowest_form_eV": {"r²SCAN": 0.55}}], "lowest_form_over_the_lowest_state_of_Ge_here_eV": {"r²SCAN": 1.06, "PBEsol": 1.05, "RPBE": 1.01}, "main_hops": [{"hop": 1, "between_forms": ["A", "B"], "atoms_that_move_A": [["Ge", 2.53], ["Mo", 1.54]], "Ge_at_the_top": {"height_A": 0.89, "neighbours_A": {"Mo": [2.45, 2.47, 2.47, 2.48, 2.54, 2.7]}, "next_atom_beyond_those_A": 3.02, "Voronoi_volume_A3": 15.5, "Bader_charge_e": -0.61}, "top_over_its_two_ends_eV": {"r²SCAN": [1.37, 0.82]}, "top_over_the_lowest_form_eV": {"r²SCAN": 1.37}}], "lowest_route_along_[001]": {"hops_in_a_repeat": 3, "repeat_A": {"[001]": 1.58, "[1-30]": 4.98}, "highest_hop": 1, "migration_barrier_eV": {"r²SCAN": 1.37, "PBEsol": 1.13, "RPBE": 1.13}}, "lowest_route_along_[1-30]": {"hops_in_a_repeat": 3, "repeat_A": {"[001]": 1.58, "[1-30]": 4.98}, "highest_hop": 1, "migration_barrier_eV": {"r²SCAN": 1.37, "PBEsol": 1.13, "RPBE": 1.13}}}], "result": {"in the perfect crystal": {"carried_in_r²SCAN_by": "Ge in place of Mo, with one Mo vacancy", "activation_energy_eV": {"r²SCAN": 4.2, "PBEsol": 4.04, "RPBE": 3.76}}, "along [001]": {"carried_in_r²SCAN_by": "Ge as an interstitial, or on a site beside an interstitial Mo atom", "activation_energy_eV": {"r²SCAN": 2.43, "PBEsol": 2.18, "RPBE": 2.14}}, "along [1-30]": {"carried_in_r²SCAN_by": "Ge as an interstitial, or on a site beside an interstitial Mo atom", "activation_energy_eV": {"r²SCAN": 2.43, "PBEsol": 2.18, "RPBE": 2.14}}, "segregation_energy_eV_negative_if_bound": {"r²SCAN": -0.63, "PBEsol": -0.54, "RPBE": -0.56}, "easiest_top_over_the_lowest_state_in_the_perfect_crystal_eV": {"r²SCAN": 1.81, "PBEsol": 1.63, "RPBE": 1.58}, "easiest_direction_less_the_perfect_crystal_eV": {"r²SCAN": -1.77, "PBEsol": -1.86, "RPBE": -1.62}, "agreement": "The methods agree on the sign. In r²SCAN, PBEsol and RPBE the activation energy is lower along the boundary. They span 0.24 eV, or 13% of the largest.", "with_the_segregation_energy_counted": {"about": "That difference plus the segregation energy is the change in the activation energy of the flux of Ge, while it's dilute and in equilibrium with the perfect crystal. A strongly bound one soon fills its sites, and then gains less.", "easiest_direction_less_the_perfect_crystal_eV": {"r²SCAN": -2.39, "PBEsol": -2.4, "RPBE": -2.18}, "agreement": "The methods agree on the sign. In r²SCAN, PBEsol and RPBE that flux has a lower activation energy along the boundary. They span 0.22 eV, or 9% of the largest."}, "log10_rates": {"about": "The common logarithm of (kT/h) exp(−E/kT), per second, with that activation energy as E. The prefactor is assumed, and entropies and correlation are left out, so it may be off by a few powers of ten.", "at_100_C": {"easiest direction": {"r²SCAN": -19.9, "PBEsol": -16.6, "RPBE": -16.0, "spread": 3.9}, "perfect crystal": {"r²SCAN": -43.8, "PBEsol": -41.7, "RPBE": -37.9, "spread": 5.9}}, "at_400_C": {"easiest direction": {"r²SCAN": -5.0, "PBEsol": -3.2, "RPBE": -2.9, "spread": 2.1}, "perfect crystal": {"r²SCAN": -18.3, "PBEsol": -17.1, "RPBE": -15.0, "spread": 3.3}}}}, "structures": {"of": "Ge as an interstitial, or on a site beside an interstitial Mo atom, at the boundary, relaxed in r²SCAN", "cell_A": [[7.8769, 4.9818, 0.0], [-7.8769, 4.9818, 0.0], [0.0, 0.0, 26.3914]], "boundary_at_z_A": 13.2, "symbols": "Mo Mo Mo Mo Mo Mo Mo Mo Mo Mo Mo Mo Mo Mo Mo Mo Mo Mo Mo Mo Mo Mo Mo Mo Mo Mo Mo Mo Mo Mo Mo Mo Mo Mo Mo Mo Mo Mo Mo Mo Mo Mo Mo Mo Mo Mo Mo Mo Mo Mo Mo Mo Mo Mo Mo Mo Mo Mo Mo Mo Mo Mo Mo Mo Mo Mo Mo Mo Mo Mo Mo Mo Mo Mo Mo Mo Mo Mo Mo Mo Mo Mo Mo Mo Mo Mo Mo Mo Mo Mo Mo Mo Mo Mo Mo Mo Mo Mo Mo Mo Mo Mo Mo Mo Mo Mo Mo Mo Mo Mo Mo Mo Mo Mo Mo Mo Mo Mo Mo Mo Mo Mo Mo Mo Mo Mo Mo Mo Mo Mo Ge", "lowest_form_A": [[-3.15, 9.43, 0.0], [-3.57, 6.48, 1.19], [-2.73, 6.48, 25.2], [0.0, 9.43, 0.0], [-0.42, 6.48, 1.19], [0.42, 6.48, 25.2], [1.58, 4.44, 0.0], [1.15, 1.5, 1.19], [2.0, 1.5, 25.2], [3.15, 9.43, 0.0], [2.73, 6.48, 1.19], [3.57, 6.48, 25.2], [6.3, 9.43, 0.0], [5.88, 6.48, 1.19], [6.72, 6.48, 25.2], [-1.88, 8.48, 2.1], [-1.89, 5.47, 3.09], [-3.45, 7.48, 4.09], [-1.87, 9.46, 5.07], [-1.86, 6.48, 6.06], [-3.43, 8.48, 7.05], [-3.42, 5.48, 8.05], [-1.83, 7.46, 9.03], [-0.27, 9.46, 10.04], [-3.38, 6.44, 11.03], [-1.91, 8.45, 11.97], [-1.59, 5.54, 13.2], [-1.24, 8.43, 14.43], [-2.91, 6.47, 15.33], [-2.87, 9.47, 16.34], [-1.3, 7.47, 17.36], [-2.88, 5.49, 18.34], [-2.87, 8.48, 19.33], [-1.29, 6.48, 20.34], [-1.28, 9.46, 21.32], [-2.85, 7.48, 22.3], [-4.41, 5.47, 23.3], [-1.27, 8.48, 24.3], [1.27, 8.48, 2.1], [1.26, 5.47, 3.09], [-0.3, 7.48, 4.09], [1.28, 9.46, 5.07], [1.28, 6.47, 6.06], [-0.28, 8.47, 7.06], [-0.28, 5.48, 8.06], [1.31, 7.47, 9.04], [2.89, 9.46, 10.04], [-0.26, 6.46, 11.07], [1.22, 8.44, 11.98], [1.58, 5.44, 13.19], [1.94, 8.44, 14.42], [0.28, 6.49, 15.34], [0.26, 9.46, 16.35], [1.85, 7.47, 17.35], [0.28, 5.5, 18.34], [0.28, 8.48, 19.32], [1.86, 6.48, 20.33], [1.87, 9.46, 21.33], [0.3, 7.48, 22.3], [-1.26, 5.47, 23.3], [1.88, 8.48, 24.3], [2.85, 3.5, 2.1], [2.83, 0.49, 3.09], [1.27, 2.5, 4.09], [2.86, 4.49, 5.07], [2.86, 1.49, 6.05], [1.29, 3.49, 7.06], [1.3, 0.49, 8.03], [2.9, 2.48, 8.99], [4.51, 4.53, 9.98], [1.33, 1.44, 10.89], [3.04, 3.61, 11.76], [3.24, 0.44, 13.18], [3.5, 3.52, 14.42], [1.82, 1.44, 15.5], [1.85, 4.51, 16.38], [3.42, 2.49, 17.36], [1.85, 0.49, 18.36], [1.86, 3.49, 19.33], [3.44, 1.5, 20.33], [3.45, 4.48, 21.32], [1.88, 2.5, 22.3], [0.32, 0.49, 23.3], [3.45, 3.5, 24.3], [4.42, 8.48, 2.1], [4.41, 5.47, 3.09], [2.85, 7.48, 4.09], [4.43, 9.46, 5.07], [4.44, 6.48, 6.06], [2.87, 8.48, 7.07], [2.88, 5.49, 8.05], [4.46, 7.47, 9.04], [6.03, 9.47, 10.05], [2.88, 6.49, 11.06], [4.4, 8.43, 11.97], [4.74, 5.54, 13.19], [5.06, 8.45, 14.43], [3.42, 6.46, 15.33], [3.42, 9.46, 16.35], [4.99, 7.46, 17.36], [3.43, 5.48, 18.33], [3.43, 8.47, 19.33], [5.01, 6.48, 20.33], [5.02, 9.47, 21.32], [3.45, 7.48, 22.3], [1.9, 5.47, 23.3], [5.03, 8.48, 24.3], [7.57, 8.48, 2.1], [7.56, 5.47, 3.09], [6.0, 7.48, 4.09], [7.58, 9.47, 5.07], [7.59, 6.48, 6.06], [6.02, 8.48, 7.06], [6.04, 5.49, 8.05], [7.61, 7.47, 9.03], [9.18, 9.49, 10.02], [6.06, 6.47, 11.06], [7.53, 8.5, 11.98], [7.8, 5.42, 13.21], [8.0, 8.6, 14.63], [6.54, 6.44, 15.36], [6.52, 9.52, 16.42], [8.14, 7.47, 17.4], [6.58, 5.48, 18.34], [6.58, 8.48, 19.34], [8.16, 6.47, 20.34], [8.18, 9.47, 21.32], [6.6, 7.48, 22.3], [5.04, 5.47, 23.3], [8.18, 8.48, 24.3], [1.58, 2.33, 13.2]], "top_of_the_easiest_route_A": [[-3.15, 9.43, 0.0], [-3.57, 6.48, 1.19], [-2.73, 6.48, 25.2], [0.0, 9.43, 0.0], [-0.42, 6.48, 1.19], [0.42, 6.48, 25.2], [1.58, 4.44, 0.0], [1.15, 1.5, 1.19], [2.0, 1.5, 25.2], [3.15, 9.43, 0.0], [2.73, 6.48, 1.19], [3.57, 6.48, 25.2], [6.3, 9.43, 0.0], [5.88, 6.48, 1.19], [6.72, 6.48, 25.2], [-1.87, 8.5, 2.1], [-1.89, 5.51, 3.09], [-3.45, 7.54, 4.09], [-1.86, 9.54, 5.07], [-1.85, 6.56, 6.05], [-3.42, 8.58, 7.05], [-3.41, 5.6, 8.05], [-1.83, 7.6, 9.02], [-0.24, 9.64, 10.01], [-3.38, 6.61, 11.03], [-1.82, 8.69, 11.9], [-1.71, 5.7, 13.07], [-0.84, 8.25, 14.22], [-2.8, 6.24, 15.45], [-2.87, 9.28, 16.28], [-1.27, 7.36, 17.35], [-2.9, 5.37, 18.38], [-2.87, 8.37, 19.32], [-1.3, 6.4, 20.34], [-1.29, 9.4, 21.31], [-2.85, 7.42, 22.29], [-4.41, 5.43, 23.3], [-1.27, 8.46, 24.3], [1.28, 8.5, 2.1], [1.26, 5.51, 3.09], [-0.3, 7.54, 4.09], [1.29, 9.54, 5.07], [1.3, 6.56, 6.05], [-0.27, 8.58, 7.05], [-0.27, 5.61, 8.05], [1.32, 7.61, 9.02], [2.92, 9.63, 10.02], [-0.27, 6.66, 11.01], [1.28, 8.68, 11.93], [1.29, 5.97, 12.99], [2.04, 8.29, 14.34], [0.25, 6.25, 15.42], [0.3, 9.36, 16.31], [1.84, 7.35, 17.34], [0.27, 5.37, 18.4], [0.28, 8.38, 19.32], [1.86, 6.39, 20.33], [1.86, 9.4, 21.31], [0.3, 7.43, 22.3], [-1.26, 5.43, 23.31], [1.88, 8.46, 24.3], [2.85, 3.52, 2.1], [2.84, 0.53, 3.09], [1.28, 2.56, 4.09], [2.86, 4.56, 5.07], [2.87, 1.58, 6.05], [1.3, 3.6, 7.05], [1.32, 0.62, 8.05], [2.9, 2.61, 9.0], [4.5, 4.65, 9.99], [1.37, 1.65, 11.03], [2.94, 3.7, 11.78], [3.08, 0.65, 13.12], [4.34, 2.94, 13.86], [1.76, 1.42, 15.33], [1.78, 4.33, 16.49], [3.42, 2.38, 17.31], [1.83, 0.4, 18.32], [1.85, 3.38, 19.36], [3.42, 1.41, 20.32], [3.44, 4.41, 21.32], [1.88, 2.44, 22.3], [0.32, 0.45, 23.3], [3.46, 3.48, 24.3], [4.43, 8.5, 2.09], [4.41, 5.51, 3.1], [2.85, 7.54, 4.09], [4.44, 9.54, 5.07], [4.45, 6.56, 6.06], [2.88, 8.58, 7.06], [2.89, 5.61, 8.04], [4.47, 7.6, 9.04], [6.06, 9.62, 10.03], [2.9, 6.66, 11.02], [4.43, 8.61, 11.97], [4.69, 5.76, 13.11], [4.91, 8.42, 14.46], [3.36, 6.22, 15.36], [3.38, 9.35, 16.39], [4.95, 7.31, 17.35], [3.43, 5.36, 18.35], [3.42, 8.37, 19.33], [5.01, 6.38, 20.33], [5.01, 9.39, 21.33], [3.45, 7.42, 22.3], [1.9, 5.43, 23.3], [5.03, 8.46, 24.3], [7.58, 8.5, 2.1], [7.56, 5.51, 3.1], [6.01, 7.54, 4.09], [7.59, 9.54, 5.07], [7.6, 6.56, 6.06], [6.03, 8.58, 7.06], [6.04, 5.62, 8.04], [7.62, 7.61, 9.03], [9.2, 9.64, 10.0], [6.09, 6.65, 11.05], [7.71, 8.61, 11.94], [7.89, 5.69, 13.16], [7.52, 8.44, 14.43], [6.45, 6.25, 15.35], [6.5, 9.32, 16.53], [8.1, 7.33, 17.35], [6.56, 5.36, 18.32], [6.57, 8.35, 19.37], [8.16, 6.39, 20.32], [8.17, 9.39, 21.33], [6.6, 7.42, 22.31], [5.04, 5.43, 23.3], [8.18, 8.46, 24.3], [2.06, 3.8, 14.08]]}, "run_times": ["search for forms and paths on the learned potential PET-MAD, 12 runs (127 to 131 atoms): 2 to 3,217 s each on 8 vCPUs (AMD EPYC, Intel Xeon).", "search for forms and paths on the learned potential PET-MAD, 2 runs (129 to 131 atoms): 1,013 to 1,231 s each on 16 vCPUs (AMD EPYC).", "force constants on the learned potential PET-MAD, from which DFT's optimiser starts, 4 runs (130 to 131 atoms): 39 to 78 s each on 8 vCPUs (AMD EPYC, Intel Xeon).", "r²SCAN relaxations of forms, paths and saddles in the DFT code, 4 runs (130 to 131 atoms): 22 to 83 s each on one H100.", "r²SCAN single point, with a search for lower electronic states, in the DFT code, 9 runs (127 to 131 atoms): 33 to 47 s each on one H100.", "PBEsol stresses of the perfect crystal, for its lattice, in the DFT code (1 atoms): 5 s on 16 vCPUs (AMD EPYC).", "PBEsol single point, with a search for lower electronic states, in the DFT code, 6 runs (127 to 131 atoms): 19 to 25 s each on one H100.", "RPBE stresses of the perfect crystal, for its lattice, in the DFT code (1 atoms): 4 s on 16 vCPUs (AMD EPYC).", "RPBE single point, with a search for lower electronic states, in the DFT code, 6 runs (127 to 131 atoms): 16 to 24 s each on one H100.", "r²SCAN single point, with a search for lower electronic states, in the DFT code, 2 runs (128 to 130 atoms): 265 to 606 s each on 16 vCPUs (AMD EPYC).", "PBEsol single point, with a search for lower electronic states, in the DFT code, 2 runs (128 to 130 atoms): 143 to 260 s each on 16 vCPUs (AMD EPYC).", "RPBE single point, with a search for lower electronic states, in the DFT code, 2 runs (128 to 130 atoms): 108 to 254 s each on 16 vCPUs (AMD EPYC).", "r²SCAN relaxations of forms, paths and saddles in the DFT code, 5 runs (127 to 128 atoms): 414 to 1,269 s each on 8 vCPUs (AMD EPYC 9755)."]}